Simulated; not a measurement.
{"material": "Fm-3m CeO₂(110) on Fm-3m AgCl(110)", "family": "junctions of semiconductors and insulators", "design": {"substrate": "AgCl", "film": "CeO2", "fit": 1}, "method": "One abrupt interface between two stoichiometric slabs in vacuum, at 0 K, with the film strained to the substrate. Indices are on the axes of each space group's standard setting. Each crystal was relaxed beforehand in r²SCAN+rVV10 in VASP. The learned potential PET-MAD ranked its faces and endings, and with D3 chose the arrangement, and but for magnetic metals and some other magnets set the film's thinning and inner displacements and each slab's far face, which DFT holds as they are. r²SCAN+rVV10 in our DFT code (PAW, 480 eV, dipole correction) relaxed up to 6 Å on each side of the interface, and the same atoms of each slab alone, for up to three pairs of endings. The values are those of the pair with the highest work of separation less the cost of its two cuts, which is the potential's less what the bare slabs gain in DFT. Band edges are those of the unstrained bulk crystals in HSE06, plus any spin–orbit shift from r²SCAN in VASP, lined up by the atoms' potentials in each slab's middle, and followed to the interface along any field there.", "check_against_measurements": {"summary": "The valence offsets were compared with published measurements on 103 pairs, whatever face was measured, and the conduction offsets on 40, many of them derived from measured gaps. They were 0.91 and 0.93 eV off (root mean square). Half of the valence offsets were within 0.38 eV, but 19 missed by over 1 eV, and the worst by 3.9 eV. Sorted afterwards, those with a face that is said to be made neutral by a partly filled plane, or with a warning of a field, did no better than predicting no change, and those with a gap of over 6 eV were about 1.2 eV off. The work and the dipole are unchecked. About a fifth of the library was added after this comparison: most of its magnets, ordered alloys and semimetals, every crystal of over 24 atoms, and those with Pr, Nd or a noble gas.", "properties": {"valence offset": {"bar": "missed, with a mean error in a change of 0.92 eV, against a bar of 0.35 and 1.76 for predicting no change", "least_change_taken_as_resolved": "0.95 eV"}, "conduction offset": {"bar": "missed, with a mean error in a change of 0.70 eV, against a bar of 0.35 and 1.42 for predicting no change", "least_change_taken_as_resolved": "0.95 eV"}}}, "known_limit": "Our DFT code often warns that a k-mesh, which is shifted off Γ, lacks the crystal's symmetry. For 107 bulk crystals with that warning, the HSE06 gaps were within 0.1 eV of VASP's. Its effect on the slabs is untested.", "warnings": ["Nothing tests how far the two crystals would react in time, or whether this interface could be grown. Other faces, endings or oxygen contents can give very different values."], "caution": "Some of these results are doubtful; see the notes after them.", "substrate": {"formula": "AgCl", "space_group": "Fm-3m", "lattice_lengths_A": [5.502, 5.502, 5.502], "face": "(110)", "cells_in_the_ending": 1, "outer_planes_before_relaxing": "AgCl, AgCl at 1.9 Å", "on_the_relaxed_bare_face": "each element's outermost atom lies at a depth of 0.0 Å for Cl and 1.0 Å for Ag", "hse06_gap_eV": 2.36, "r2scan_rvv10_gap_without_spin_orbit_coupling_eV": 1.42, "spin_orbit_coupling_included": true, "bare_ionisation_energy_eV": 7.56, "bare_electron_affinity_eV": 5.2}, "film": {"formula": "CeO2", "space_group": "Fm-3m", "lattice_lengths_A": [5.422, 5.422, 5.422], "face": "(110)", "cells_in_the_ending": 1, "outer_planes_before_relaxing": "CeO₂, CeO₂ at 1.9 Å", "on_the_relaxed_bare_face": "each element's outermost atom lies at a depth of 0.0 Å for O and 0.1 Å for Ce", "note": "The lattice lengths are the unstrained crystal's, and the bare levels the strained film's.", "hse06_gap_eV": 3.48, "r2scan_rvv10_gap_without_spin_orbit_coupling_eV": 2.23, "spin_orbit_coupling_included": true, "bare_ionisation_energy_eV": 6.14, "bare_electron_affinity_eV": 2.66}, "fit": "1 cell of CeO₂(110) on 1 of AgCl(110), with [1-10] along [1-10], in 21.4 Å² and 54 atoms; the film is strained by +1.5% and +1.5% in the plane and −1.1% along its normal", "values": {"valence_offset_eV": -1.7, "conduction_offset_eV": -0.59, "work_of_separation_J_per_m2": 1.17, "shortest_distance_across_A": 2.26, "interface_dipole_eV": -3.12, "alignment": "staggered (type II), with the lower conduction edge in CeO₂ and the higher valence edge in AgCl"}, "standard_errors": {}, "definitions": {"valence_offset_eV": "The film's valence edge less the substrate's.", "conduction_offset_eV": "The film's conduction edge less the substrate's.", "work_of_separation_J_per_m2": "The energy to part the interface into two relaxed slabs, with the film still strained.", "shortest_distance_across_A": "The shortest distance between an atom of the substrate and one of the film.", "interface_dipole_eV": "How far joining raises the film's levels against the substrate's, from where a common vacuum level puts them."}, "search": ["the learned potential PET-MAD, with D3's dispersion, relaxed 32 placings, and has a work of separation of 1.20 J/m² for this one", "AgCl ends, before relaxing and in one cell of its face, in AgCl, AgCl at 1.9 Å", "CeO₂ ends, before relaxing and in one cell of its face, in CeO₂, CeO₂ at 1.9 Å"], "other_endings": [], "bonding": "shortest distance across 2.26 Å (O–Ag, the film's atom first); contacts within 1.17 times their covalent radii and 0.7 Å of both atoms' shortest: O–Ag 9.3 per nm² at 2.26–2.43 Å, Ce–Cl 4.7 per nm² at 2.79 Å", "structure": {"cell_A": [[3.891, 0.0, 0.0], [0.0, 5.502, 0.0], [0.0, 0.0, 56.0]], "symbols": "Ag Cl Ag Cl Ag Cl Ag Cl Ag Cl Ag Cl Ag Cl Ag Cl Ag Cl Ag Cl Ag Cl Ag Cl Ce O O Ce O O Ce O O Ce O O Ce O O Ce O O Ce O O Ce O O Ce O O Ce O O", "substrate_atoms": 24, "positions_from_the_learned_potential_A": [[1.94, 2.77, 7.86], [1.95, 0.02, 7.54], [0.01, 0.02, 9.43], [3.89, 2.77, 9.66], [1.94, 2.75, 11.61], [1.95, 0.01, 11.52], [0.0, 0.0, 13.51], [0.0, 2.75, 13.51], [1.95, 2.75, 15.45], [1.95, 0.0, 15.45], [0.0, 0.0, 17.4], [0.0, 2.75, 17.4], [1.95, 2.75, 19.34], [1.95, 0.0, 19.34], [0.0, 0.0, 21.29], [0.0, 2.75, 21.29], [1.95, 2.75, 23.23], [1.95, 0.0, 23.23], [3.88, 5.49, 25.29], [0.0, 2.75, 25.11], [1.94, 2.67, 27.07], [1.94, 5.5, 27.17], [1.94, 4.99, 29.68], [3.89, 2.93, 28.9], [1.96, 4.93, 48.33], [0.01, 3.63, 48.46], [0.0, 0.71, 48.46], [0.01, 2.18, 46.75], [1.95, 0.8, 46.62], [1.95, 3.56, 46.62], [1.95, 4.94, 44.68], [0.01, 3.56, 44.73], [0.0, 0.8, 44.73], [0.01, 2.19, 42.85], [1.95, 0.81, 42.85], [1.95, 3.56, 42.85], [1.95, 4.94, 40.95], [0.01, 3.56, 40.95], [0.01, 0.81, 40.95], [0.01, 2.19, 39.06], [1.95, 0.81, 39.06], [1.95, 3.56, 39.06], [1.95, 4.94, 37.16], [0.01, 3.56, 37.16], [0.01, 0.81, 37.16], [0.0, 2.19, 35.32], [1.95, 0.81, 35.27], [1.95, 3.56, 35.28], [1.95, 4.93, 33.33], [0.01, 3.57, 33.41], [0.01, 0.81, 33.38], [0.02, 2.19, 31.63], [1.95, 0.86, 31.45], [1.94, 3.51, 31.56]], "relaxed_positions_A": [[1.94, 2.77, 7.86], [1.95, 0.02, 7.54], [0.01, 0.02, 9.43], [3.89, 2.77, 9.66], [1.94, 2.75, 11.61], [1.95, 0.01, 11.52], [0.0, 0.0, 13.51], [0.0, 2.75, 13.51], [1.95, 2.75, 15.45], [1.95, 0.0, 15.45], [0.0, 0.0, 17.4], [0.0, 2.75, 17.4], [1.95, 2.75, 19.34], [1.95, 0.0, 19.34], [0.0, 0.0, 21.29], [0.0, 2.75, 21.29], [1.95, 2.75, 23.23], [1.95, 0.0, 23.23], [3.89, 5.48, 25.23], [0.0, 2.73, 25.14], [1.95, 2.7, 27.03], [1.95, 5.5, 27.17], [1.95, 5.01, 29.64], [3.89, 2.86, 28.89], [1.96, 4.92, 48.32], [0.01, 3.62, 48.45], [0.0, 0.7, 48.45], [0.0, 2.18, 46.74], [1.95, 0.8, 46.62], [1.95, 3.56, 46.61], [1.95, 4.93, 44.67], [0.01, 3.56, 44.72], [0.0, 0.8, 44.72], [0.0, 2.18, 42.84], [1.95, 0.81, 42.84], [1.95, 3.56, 42.84], [1.95, 4.93, 40.95], [0.0, 3.56, 40.95], [0.01, 0.8, 40.95], [0.0, 2.18, 39.05], [1.95, 0.81, 39.05], [1.95, 3.56, 39.05], [1.95, 4.93, 37.16], [0.0, 3.56, 37.16], [0.01, 0.8, 37.16], [0.01, 2.18, 35.29], [1.95, 0.81, 35.27], [1.95, 3.55, 35.27], [1.95, 4.93, 33.33], [0.0, 3.57, 33.39], [0.0, 0.81, 33.37], [0.01, 2.2, 31.6], [1.95, 0.87, 31.45], [1.95, 3.51, 31.55]], "largest_force_eV_per_A": 0.015}, "notes_on_the_results": {"warnings": ["The joined cell has rearranged, moving an atom of Ag in AgCl by 2.1 Å, and another search could end elsewhere.", "Alone, the slab of AgCl has rearranged, moving an atom of Cl by 1.6 Å. Its bare levels are that slab's, and the work is measured against it."]}, "run_times": ["structure search with the learned potential PET-MAD and D3 (54 atoms): 177 s on 16 vCPUs (AMD EPYC).", "r²SCAN+rVV10 potentials and edges of a bulk crystal in our DFT code (2 atoms): 7 s on 16 vCPUs (Intel Xeon).", "HSE06 band edges of a bulk crystal in our DFT code (2 atoms): 9 s on 16 vCPUs (Intel Xeon).", "r²SCAN+rVV10 potentials and edges of a bulk crystal in our DFT code (3 atoms): 14 s on 16 vCPUs (AMD EPYC).", "HSE06 band edges of a bulk crystal in our DFT code (3 atoms): 74 s on 16 vCPUs (AMD EPYC).", "r²SCAN+rVV10 relaxation of a slab in our DFT code, 2 runs (30 to 54 atoms): 245 to 1,658 s each on 16 vCPUs (AMD EPYC).", "r²SCAN+rVV10 single point of a slab in our DFT code, 2 runs (30 to 54 atoms): 68 to 555 s each on 16 vCPUs (AMD EPYC).", "r²SCAN+rVV10 relaxation of a slab in our DFT code (24 atoms): 27 s on 16 vCPUs (AMD EPYC).", "r²SCAN+rVV10 single point of a slab in our DFT code (24 atoms): 12 s on 16 vCPUs (AMD EPYC)."]}